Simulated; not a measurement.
{"series": "Wet etching by H₃O⁺ (hydrolysis), with 2 further water molecules: Si–OSi(OH)₃, with OH or F on the centre", "what_changes": "the number of F groups on the centre", "about": "These values are gathered from the members' own records, and the series may have further members that aren't given here. A pair of members is compared in the methods that have both. The methods disagree on it if two put it in opposite orders, each by more than any stated margin, and it's otherwise too close to tell if one is within that margin. Signs are counted likewise. A percentage is null where the mean size is within the margin. Agreement between methods doesn't show that they're right.", "quantities": [{"quantity": "the free-energy barrier at 25 °C, in kJ/mol, as the largest rise from the separate reactants, their complex or an intermediate", "methods_and_checks": ["Each cluster is a free molecule, whose name gives the bond that breaks after a dash, or as atoms 1 and 2 of its SMILES, and one step's rate isn't a film's etch rate. The functionals' values are def2-TZVPD single points by PySCF 2.15.1, in SMD water unless another continuum is named, on B3LYP-D4's structures, which a learned potential proposed, and with B3LYP-D4's vibrations. Any CCSD(T) is Psi4 1.11's DLPNO, with MP2's correction to the basis limit and ωB97M-V's solvation. The separate reactants are the cluster alone, and the etchant with its waters, each at 1 mol/L but for water, which is pure. Every method's barrier is along the path whose top is the lowest found by ωB97M-V, though it may start from a minimum beside that path, and every method's highest free energy is on that same path, which needn't be the lowest by the other methods. These calculations missed their check against measurements. ωB97M-V's barriers are 13 kJ/mol (17%) off on average for molecules in water, and order 49 of 53 clearly different pairs rightly, but its differences are about as far off as the measured ones are large. Against films' etch rates it's 27 kJ/mol (30%) off for Si, Ge and their compounds, and 44 (54%) too low for metals' oxides. It orders only 24 of 35 clear pairs of films rightly, and wrongly makes nitride faster than silica in dilute HF, and Ge slower than Si in H₂O₂.", "H₃O⁺ has to stay beside the bond, and one of its own few waters attacks, so its barrier is probably higher than in a bath. ", "Water's own path also runs in such a bath, so a barrier above water's doesn't mean that this etchant slows the step."], "members": [{"member": "Si(OH)₃–OSi(OH)₃", "note": "Associative.", "PBE0-D3(BJ)": 85.4, "LC-ωPBE-D3(BJ)": 86.8, "ωB97M-V in C-PCM": 73.7}, {"member": "Si(OH)₂F–OSi(OH)₃", "note": "Associative.", "PBE0-D3(BJ)": 83.8, "r²SCAN-D4": 77.5, "LC-ωPBE-D3(BJ)": 83.1, "ωB97M-V in C-PCM": 88.2}, {"member": "SiF₃–OSi(OH)₃", "note": "Associative.", "PBE0-D3(BJ)": 78.8, "r²SCAN-D4": 69.1, "LC-ωPBE-D3(BJ)": 74.9, "ωB97M-V in C-PCM": 76.2}]}, {"quantity": "the path's highest free energy above the separate reactants at 25 °C, in kJ/mol", "methods_and_checks": ["Each cluster is a free molecule, whose name gives the bond that breaks after a dash, or as atoms 1 and 2 of its SMILES, and one step's rate isn't a film's etch rate. The functionals' values are def2-TZVPD single points by PySCF 2.15.1, in SMD water unless another continuum is named, on B3LYP-D4's structures, which a learned potential proposed, and with B3LYP-D4's vibrations. Any CCSD(T) is Psi4 1.11's DLPNO, with MP2's correction to the basis limit and ωB97M-V's solvation. The separate reactants are the cluster alone, and the etchant with its waters, each at 1 mol/L but for water, which is pure. Every method's barrier is along the path whose top is the lowest found by ωB97M-V, though it may start from a minimum beside that path, and every method's highest free energy is on that same path, which needn't be the lowest by the other methods. These calculations missed their check against measurements. ωB97M-V's barriers are 13 kJ/mol (17%) off on average for molecules in water, and order 49 of 53 clearly different pairs rightly, but its differences are about as far off as the measured ones are large. Against films' etch rates it's 27 kJ/mol (30%) off for Si, Ge and their compounds, and 44 (54%) too low for metals' oxides. It orders only 24 of 35 clear pairs of films rightly, and wrongly makes nitride faster than silica in dilute HF, and Ge slower than Si in H₂O₂.", "H₃O⁺ has to stay beside the bond, and one of its own few waters attacks, so its barrier is probably higher than in a bath. ", "Water's own path also runs in such a bath, so a barrier above water's doesn't mean that this etchant slows the step."], "members": [{"member": "Si(OH)₃–OSi(OH)₃", "PBE0-D3(BJ)": 85.4, "LC-ωPBE-D3(BJ)": 86.8, "ωB97M-V in C-PCM": 73.7}, {"member": "Si(OH)₂F–OSi(OH)₃", "PBE0-D3(BJ)": 83.8, "r²SCAN-D4": 77.5, "LC-ωPBE-D3(BJ)": 83.1, "ωB97M-V in C-PCM": 88.2}, {"member": "SiF₃–OSi(OH)₃", "PBE0-D3(BJ)": 78.8, "r²SCAN-D4": 69.1, "LC-ωPBE-D3(BJ)": 74.9, "ωB97M-V in C-PCM": 76.2}]}]}